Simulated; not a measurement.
{"formula": "Mo3Al2Ge4", "space_group": "C2", "property": "Bader charges", "method": {"name": "r²SCAN, with Bader's analysis of the density", "program": "our DFT code", "known_error": "In our tests on over 100 crystals, our DFT code's and VASP's mean charges of an element differed by 0.01 e in the median, and by about 0.3 e at most, in perchlorates, where our DFT code's match a calculation with all the electrons."}, "notes": ["Sites are numbered by element in the order of the structure's list, and are given only where an element's atoms differ by 0.05 e or more.", "A Bader charge is not an oxidation state: in a salt it's usually smaller, and in an alloy it also counts how the atoms share the space.", "Our own script averages the atoms' charges, and gives any maximum of the density on a bond between two like atoms of a non-metal or metalloid to those atoms.", "Electrons between the atoms, as in an electride, count as an atom's unless the density has a maximum there."], "values": {"mean_charges_e": {"Mo": -0.24, "Al": 1.54, "Ge": -0.59}, "charges_of_unlike_sites_e": {"Mo1": -0.07, "Mo2": -0.33, "Ge1": -0.69, "Ge2": -0.24, "Ge3": -0.72}, "mean_basin_volumes_Å3": {"Mo": 17.7, "Al": 7.5, "Ge": 16.6}}, "structure": {"cell": {"a": 4.815, "b": 8.351, "c": 6.687, "beta": 90.24}, "sites": [["Mo", "2a", 0, 0, 0], ["Mo", "4c", 0.2488, 0.7496, 0.3264], ["Al", "4c", 0.2439, 0.4162, 0.3357], ["Ge", "2a", 0, 0.341, 0], ["Ge", "2a", 0, 0.6644, 0], ["Ge", "4c", 0.2479, 0.0822, 0.3381]], "relaxed_in": "r²SCAN", "starting_structure": "a guess, made by putting other elements into another crystal's structure, and relaxing or resizing it with learned potentials"}, "ground_state": {"method": "r²SCAN", "program": "our DFT code", "energy_above_hull_meV_per_atom": 6, "magnetic_order": "none"}, "run_times": {"this_property": ["Our DFT code, r²SCAN single point with Bader charges (9 atoms, 600 k-points): 21 s on 16 vCPUs (AMD EPYC)."]}}